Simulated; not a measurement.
{"capacitor": "A film of wurtzite AlN (0001), 8 cation planes thick, at the polar bulk's lattice, between Al(111) electrodes, polarised upwards, with one N vacancy in the outermost layer at the bottom face", "model": "It's a periodic stack at 0 K, which starts as one domain with abrupt, coherent interfaces, though the search may move their outermost anions. One slab of the electrode joins the film's top to the next image's bottom, which shorts the capacitor. The cell's area is 58.3 Å², each plane has 7 of the film's cations, and the electrodes are strained onto it. Unless a change is named, the film starts stoichiometric, in whole bilayers. Polarisation is counted from the flat, layered form's, so it points to the metal-polar face.", "method": "Plane-wave PAW DFT in VASP 6.6.1 at 520 eV, with 4 irreducible k-points, Gaussian smearing of 0.15 eV and no spin. For each face the learned potential PET-MAD proposed structures, from a basin-hopping search of the registry and the outermost atoms' places, at one orientation of the electrode. Where it found several low ones, they were ranked by three DFT steps each, in a film of 6 cation planes whose middle was held as in the bulk. The whole stack's atoms and its third cell vector were then relaxed in r²SCAN+rVV10, with PET-MAD proposing the steps. Every other method is a single point on that structure. In that relaxed stack PET-MAD tried 7 anions to take. After three DFT steps its best starts had 0.00 eV, 0.63 eV and 0.00 eV (from the unrelaxed site) over the one that was relaxed in r²SCAN+rVV10, as a neutral cell. The defect repeats every 58 Å² (1.7×10¹⁴ cm⁻²), with its nearest image 8.2 Å away. A defect can trade electrons with the electrodes, and a charged one is then a sheet of charge, which can cost more than a dilute one would. The N goes to N₂ at 0 K, with no zero-point energy or correction of the molecule's binding. Where atoms took each other's sites, the defect is given where it ended. The emptied site is carried with the cation planes beside it. The bands' shifts are those of the electrostatic potential at the cations. A barrier is the distance from the Fermi level to the film's band edge, extrapolated to its outermost cations along the straight line of the electrostatic potential at its middle's atoms, whose slope is the field. In a polar (001) fluorite that line is fitted with a tail from each face, which falls to 31% a plane, so its field is the one that the middle would have without the faces' distortions. r²SCAN+rVV10's edges are those of a crystal that repeats the film's middle, on a Γ-centred mesh and without spin–orbit coupling. A layer's offset is null where it lacks a fifth or more of the bulk's anions.", "known_errors": "These energies have no measured values to be checked against. Faces of nearly the same energy can have very different barriers, and the search can miss a lower one. Between HfO₂, Hf₀.₅Zr₀.₅O₂ and ZrO₂ on one electrode, beyond the usual shift between those films, 30% of the barriers differed by over 0.25 eV (14% of their mean), and the worst by 2.5 eV, which can reverse the change on switching. So such a difference may come from the face that was found, and not from the film or electrode.", "numerical_checks": "The relaxation took 6 DFT points, and left a largest force of 0.017 eV/Å. A single point with spin ended with no moment over 0.05 µB.", "doubts": ["Some of these results are doubtful; see the notes after them."], "the_film's_bulk": {"lattice": "stress-free", "atoms_in_its_cell": 4, "that_cell's_r²SCAN+rVV10_edges_A": [3.101, 3.101, 4.968], "angles_deg": [90.0, 90.0, 120.0], "gaps_eV": {"r²SCAN+rVV10": 4.93, "PBEsol": 4.22, "LDA": 4.32, "RPBE": 4.34, "TASK": 6.01, "HSE06": 5.67}, "the_polar_phase's_r²SCAN+rVV10_polarisation_across_the_film_uC_per_cm2": 135.2, "its_PBEsol_optical_permittivity": 4.7}, "the_electrodes": {"crystal": "fcc Al", "face": "Al(111)", "r²SCAN+rVV10_bulk_a_b_c_A": [3.984, 3.984, 3.984], "principal_strains_to_fit_the_film_percent": [-2.9, -2.9], "atomic_planes": 5, "atoms_in_its_first_plane": {"Al": 9}}, "energy_to_make_it_eV": {"r²SCAN+rVV10": 4.23, "PBEsol": 3.59, "LDA": 4.12, "RPBE": 3.07, "the_methods_agree_in_sign": "yes", "PBEsol_on_a_finer_k-mesh": 3.58}, "without_the_defect": {"outcome": "It stays polar, with 100% of the bulk's polarisation across its middle.", "r²SCAN+rVV10_barriers_at_the_bottom_and_top_eV": {"for_electrons": [2.25, 2.35], "for_holes": [2.68, 2.58]}, "r²SCAN+rVV10_upward_field_MV_per_cm": 0.5}, "r²SCAN+rVV10_surroundings": {"the_emptied_site": {"height_above_the_bottom_cation_plane_A": -0.46, "its_nearest_atoms_before_A": "Al 1.86; Al 1.86; Al 1.86; Al 1.93; Al 2.95; N 2.99; N 2.99; N 2.99", "and_after_A": "Al 1.80; Al 1.80; Al 1.80; Al 2.74; Al 2.96; N 2.98; N 2.98; N 2.98"}, "electrons_that_the_electrode's_own_atoms_gain_at_the_bottom_and_top_by_Bader": [0.69, 0.0], "cation_planes_from_the_bottom": {"height_A": [0.0, 2.48, 4.97, 7.45, 9.94, 12.42, 14.91, 17.43], "cations'_offset_above_their_layer's_anions_A": [0.58, 0.59, 0.59, 0.59, 0.59, 0.59, 0.59, 0.62], "that_offset_in_the_bulk_A": [0.59, 0.59, 0.59, 0.59, 0.59, 0.59, 0.59, 0.59], "states_at_the_Fermi_level_per_eV_and_cation": [0.0048, 0.00043, 4.3e-05, 7.4e-06, 3.7e-05, 0.00028, 0.0035, 0.029], "cations'_mean_Bader_charge_e": [2.17, 2.4, 2.4, 2.4, 2.4, 2.4, 2.4, 2.12], "that_offset_without_the_defect_A": [0.58, 0.59, 0.59, 0.59, 0.59, 0.59, 0.59, 0.62], "the_defect's_shift_of_the_bands_against_the_Fermi_level_eV": [-0.41, -0.17, -0.13, -0.1, -0.08, -0.06, -0.04, -0.02]}}, "r²SCAN+rVV10_structure": {"formula": "N55Al101", "cell_A": [[-1.55, 8.056, 0.0], [-7.752, 2.685, 0.0], [-1.092, -1.095, 32.963]], "only_these_atoms_are_printed": "those within 4.5 Å of the defect", "the_emptied_site_x_y_z_A": [-3.12, 3.65, -0.46], "atoms_x_y_z_A": "Al -3.12 3.65 -3.20; Al -8.12 6.42 -2.51; Al -5.96 9.28 -2.51; Al -4.57 5.98 -2.51; Al -5.79 3.58 -2.44; Al -1.72 1.37 -2.44; Al -1.84 5.99 -2.44; N -4.68 6.29 -0.60; N -6.19 9.03 -0.60; N -7.80 6.36 -0.59; N -6.18 3.64 -0.57; N -1.58 1.00 -0.57; N -1.60 6.30 -0.57; Al -6.25 5.44 -0.02; Al -7.76 8.15 -0.02; Al -4.66 8.10 -0.02; Al -3.14 5.37 0.03; Al -4.61 2.76 0.04; Al -1.62 2.80 0.04; N -6.23 5.44 1.88; N -7.77 8.13 1.88; N -4.67 8.11 1.88; N -4.67 2.75 1.92; N -1.57 2.76 1.92; N -3.13 5.43 1.92; Al -6.23 3.65 2.48; Al -1.57 0.95 2.48; Al -1.56 6.34 2.48; Al -7.77 6.34 2.49; Al -4.68 6.33 2.49; Al -6.22 9.01 2.49; Al -3.12 3.65 2.50"}, "notes_on_the_results": {"doubts": ["In this stack, the bottom electrode's planes 1 and 2, counted from the film, rearranged, with atoms up to 1.2 Å (rms) from its crystal's sites.", "In the capacitor that it's compared with, the bottom electrode's planes 1 and 2, counted from the film, rearranged, with atoms up to 1.2 Å (rms) from its crystal's sites."]}, "run_times": ["r²SCAN+rVV10 relaxation of the film's bulk crystal in VASP (4 atoms): 126 s on 32 vCPUs (AMD EPYC).", "r²SCAN+rVV10, PBEsol, LDA, RPBE, TASK band edges of the film's bulk crystal in VASP (4 atoms): 22 s on 32 vCPUs (AMD EPYC).", "HSE06 band edges of the film's bulk crystal in VASP (4 atoms): 49 s on 32 vCPUs (AMD EPYC).", "r²SCAN+rVV10 Berry phases and PBEsol optical permittivity of the film's bulk crystal in VASP (4 atoms): 206 s on 32 vCPUs (Intel Xeon).", "r²SCAN+rVV10 relaxation of an electrode's bulk crystal in VASP (4 atoms): 194 s on 16 vCPUs (AMD EPYC).", "r²SCAN+rVV10 relaxation and single points of a molecule in VASP (2 atoms): 178 s on 16 vCPUs (AMD EPYC).", "search for an interface's structure with the learned potential PET-MAD, 2 runs (101 atoms): 590 to 599 s each on 32 vCPUs (AMD EPYC).", "first relaxation of a capacitor with the learned potential PET-MAD, 4 runs (129 to 157 atoms): 15 to 18 s each on 8 vCPUs (AMD EPYC).", "r²SCAN+rVV10 relaxation of a capacitor in VASP, with steps from PET-MAD, 8 runs (129 to 157 atoms): 1,203 to 2,738 s each on 32 vCPUs (AMD EPYC, Intel Xeon).", "search for a defect's site with the learned potential PET-MAD, 2 runs (157 atoms): 54 to 60 s each on 32 vCPUs (AMD EPYC, Intel Xeon).", "r²SCAN+rVV10 single point of a capacitor in VASP, with Bader charges by critic2, 2 runs (156 to 157 atoms): 582 to 1,273 s each on 32 vCPUs (AMD EPYC).", "PBEsol, LDA, RPBE single points of a capacitor in VASP, 2 runs (156 to 157 atoms): 641 to 715 s each on 32 vCPUs (AMD EPYC).", "PBEsol single point of a capacitor in VASP, 2 runs (156 to 157 atoms): 482 to 538 s each on 32 vCPUs (AMD EPYC).", "r²SCAN+rVV10 single point of a capacitor with spin in VASP, 2 runs (156 to 157 atoms): 1,172 to 1,575 s each on 32 vCPUs (AMD EPYC, Intel Xeon).", "TASK single point of a capacitor in VASP (157 atoms): 613 s on 32 vCPUs (AMD EPYC).", "r²SCAN+rVV10 band edges and Berry phase of a crystal that repeats the film's middle in VASP (4 atoms): 48 s on 32 vCPUs (AMD EPYC)."]}